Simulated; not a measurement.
{"material": "Fm-3m PbSe(110) on F-43m TaRuSb(110)", "family": "junctions of semiconductors and insulators", "design": {"substrate": "TaRuSb", "film": "PbSe", "fit": 1}, "method": "One abrupt interface between two stoichiometric slabs in vacuum, at 0 K, with the film strained to the substrate. Indices are on the axes of each space group's standard setting. Each crystal was relaxed beforehand in r²SCAN+rVV10 in VASP. The learned potential PET-MAD ranked its faces and endings, and with D3 chose the arrangement, and but for magnetic metals and some other magnets set the film's thinning and inner displacements and each slab's far face, which DFT holds as they are. r²SCAN+rVV10 in our DFT code (PAW, 480 eV, dipole correction) relaxed up to 6 Å on each side of the interface, and the same atoms of each slab alone, for up to three pairs of endings. The values are those of the pair with the highest work of separation less the cost of its two cuts, which is the potential's less what the bare slabs gain in DFT. Band edges are those of the unstrained bulk crystals in HSE06, plus any spin–orbit shift, lined up by the atoms' potentials in each slab's middle, and followed to the interface along any field there. The spin–orbit shifts of PbSe are HSE06's own, on that build. They're how far the whole zone's edges move, against the mean potential, when the coupling is turned on. The spin–orbit shifts of TaRuSb are from r²SCAN in VASP.", "check_against_measurements": {"summary": "The valence offsets were compared with published measurements on 103 pairs, whatever face was measured, and the conduction offsets on 40, many of them derived from measured gaps. They were 0.91 and 0.93 eV off (root mean square). Half of the valence offsets were within 0.38 eV, but 19 missed by over 1 eV, and the worst by 3.9 eV. Sorted afterwards, those with a face that is said to be made neutral by a partly filled plane, or with a warning of a field, did no better than predicting no change, and those with a gap of over 6 eV were about 1.2 eV off. The work and the dipole are unchecked. About a fifth of the library was added after this comparison: most of its magnets, ordered alloys and semimetals, every crystal of over 24 atoms, and those with Pr, Nd or a noble gas.", "properties": {"valence offset": {"bar": "missed, with a mean error in a change of 0.92 eV, against a bar of 0.35 and 1.76 for predicting no change", "least_change_taken_as_resolved": "0.95 eV"}, "conduction offset": {"bar": "missed, with a mean error in a change of 0.70 eV, against a bar of 0.35 and 1.42 for predicting no change", "least_change_taken_as_resolved": "0.95 eV"}}}, "known_limit": "Our DFT code often warns that a k-mesh, which is shifted off Γ, lacks the crystal's symmetry. For 107 bulk crystals with that warning, the HSE06 gaps were within 0.1 eV of VASP's. Its effect on the slabs is untested.", "warnings": ["Nothing tests how far the two crystals would react in time, or whether this interface could be grown. Other faces, endings or oxygen contents can give very different values."], "caution": "Some of these results are doubtful; see the notes after them.", "substrate": {"formula": "TaRuSb", "space_group": "F-43m", "lattice_lengths_A": [6.141, 6.141, 6.141], "face": "(110)", "cells_in_the_ending": 1, "outer_planes_before_relaxing": "TaRuSb, TaRuSb at 2.2 Å", "on_the_relaxed_bare_face": "each element's outermost atom lies at a depth of 0.0 Å for Sb, 0.4 Å for Ru and 0.4 Å for Ta", "hse06_gap_eV": 1.25, "r2scan_rvv10_gap_without_spin_orbit_coupling_eV": 0.86, "spin_orbit_coupling_included": true, "bare_ionisation_energy_eV": 4.77, "bare_electron_affinity_eV": 3.52}, "film": {"formula": "PbSe", "space_group": "Fm-3m", "lattice_lengths_A": [6.145, 6.145, 6.145], "face": "(110)", "cells_in_the_ending": 1, "outer_planes_before_relaxing": "PbSe, PbSe at 2.2 Å", "on_the_relaxed_bare_face": "each element's outermost atom lies at a depth of 0.0 Å for Se and 0.1 Å for Pb", "note": "The lattice lengths are the unstrained crystal's, and the bare levels the strained film's.", "hse06_gap_eV": 0.15, "r2scan_rvv10_gap_without_spin_orbit_coupling_eV": 0.57, "spin_orbit_coupling_included": true, "bare_ionisation_energy_eV": 4.69, "bare_electron_affinity_eV": 4.53}, "fit": "1 cell of PbSe(110) on 1 of TaRuSb(110), with [1-10] along [1-10], in 26.7 Å² and 55 atoms; the film is strained by −0.1% and −0.1% in the plane and +0.2% along its normal", "values": {"valence_offset_eV": null, "conduction_offset_eV": null, "work_of_separation_J_per_m2": 1.96, "shortest_distance_across_A": 2.55, "interface_dipole_eV": null, "alignment": null}, "standard_errors": {}, "definitions": {"valence_offset_eV": "The film's valence edge less the substrate's.", "conduction_offset_eV": "The film's conduction edge less the substrate's.", "work_of_separation_J_per_m2": "The energy to part the interface into two relaxed slabs, with the film still strained.", "shortest_distance_across_A": "The shortest distance between an atom of the substrate and one of the film.", "interface_dipole_eV": "How far joining raises the film's levels against the substrate's, from where a common vacuum level puts them."}, "search": ["the learned potential PET-MAD, with D3's dispersion, relaxed 32 placings, and has a work of separation of 2.08 J/m² for this one", "TaRuSb ends, before relaxing and in one cell of its face, in TaRuSb, TaRuSb at 2.2 Å", "PbSe ends, before relaxing and in one cell of its face, in PbSe, PbSe at 2.2 Å"], "other_endings": [], "bonding": "shortest distance across 2.55 Å (Se–Ru, the film's atom first); contacts within 1.17 times their covalent radii and 0.7 Å of both atoms' shortest: Se–Ru 3.8 per nm² at 2.55 Å, Se–Ta 7.5 per nm² at 2.79 Å, Pb–Ru 3.8 per nm² at 2.82 Å, Pb–Sb 7.5 per nm² at 3.20 Å", "structure": {"cell_A": [[4.342, 0.0, 0.0], [0.0, 6.141, 0.0], [0.0, 0.0, 60.48]], "symbols": "Ta Ru Sb Ta Ru Sb Ta Ru Sb Ta Ru Sb Ta Ru Sb Ta Ru Sb Ta Ru Sb Ta Ru Sb Ta Ru Sb Ta Ru Sb Ta Ru Sb Pb Se Pb Se Pb Se Pb Se Pb Se Pb Se Pb Se Pb Se Pb Se Pb Se Pb Se", "substrate_atoms": 33, "positions_from_the_learned_potential_A": [[0.0, 6.14, 7.77], [2.18, 4.65, 7.77], [0.0, 2.97, 7.46], [2.17, 3.09, 9.74], [4.34, 1.5, 9.81], [2.17, 0.02, 9.86], [0.0, 6.13, 12.0], [2.17, 4.61, 11.99], [0.0, 3.07, 11.95], [2.17, 3.07, 14.14], [0.0, 1.54, 14.14], [2.17, 0.0, 14.14], [0.0, 0.0, 16.31], [2.17, 4.61, 16.31], [0.0, 3.07, 16.31], [2.17, 3.07, 18.48], [0.0, 1.54, 18.48], [2.17, 0.0, 18.48], [0.0, 0.0, 20.65], [2.17, 4.61, 20.65], [0.0, 3.07, 20.65], [2.17, 3.07, 22.82], [0.0, 1.54, 22.82], [2.17, 0.0, 22.82], [0.0, 6.14, 24.97], [2.17, 4.6, 24.97], [4.34, 3.07, 24.99], [2.17, 3.09, 27.16], [4.34, 1.51, 27.15], [2.17, 0.02, 27.11], [4.34, 0.08, 29.3], [2.17, 4.63, 29.23], [4.34, 3.07, 29.3], [2.18, 4.49, 52.99], [2.17, 1.15, 53.02], [0.0, 1.24, 51.08], [0.01, 4.29, 51.06], [2.18, 4.32, 48.67], [2.18, 1.2, 48.67], [0.01, 1.23, 46.59], [0.01, 4.3, 46.59], [2.18, 4.3, 44.41], [2.18, 1.23, 44.41], [0.01, 1.23, 42.23], [0.01, 4.3, 42.23], [2.18, 4.3, 40.06], [2.18, 1.23, 40.06], [0.01, 1.23, 37.88], [0.01, 4.3, 37.88], [2.17, 4.3, 35.7], [2.18, 1.25, 35.53], [0.01, 1.08, 33.48], [0.0, 4.4, 33.6], [2.18, 3.34, 31.73], [2.17, 0.34, 30.96]], "relaxed_positions_A": [[0.0, 6.14, 7.77], [2.18, 4.65, 7.77], [0.0, 2.97, 7.46], [2.17, 3.09, 9.74], [4.34, 1.5, 9.81], [2.17, 0.02, 9.86], [0.0, 6.13, 12.0], [2.17, 4.61, 11.99], [0.0, 3.07, 11.95], [2.17, 3.07, 14.14], [0.0, 1.54, 14.14], [2.17, 0.0, 14.14], [0.0, 0.0, 16.31], [2.17, 4.61, 16.31], [0.0, 3.07, 16.31], [2.17, 3.07, 18.48], [0.0, 1.54, 18.48], [2.17, 0.0, 18.48], [0.0, 0.0, 20.65], [2.17, 4.61, 20.65], [0.0, 3.07, 20.65], [2.17, 3.07, 22.82], [0.0, 1.54, 22.82], [2.17, 0.0, 22.82], [0.0, 6.15, 24.99], [2.17, 4.61, 24.98], [4.34, 3.07, 24.99], [2.17, 3.1, 27.18], [4.34, 1.53, 27.17], [2.17, 0.03, 27.12], [4.34, 0.13, 29.36], [2.17, 4.65, 29.23], [4.34, 3.06, 29.36], [2.17, 4.5, 53.04], [2.17, 1.15, 53.07], [-0.0, 1.24, 51.13], [0.0, 4.3, 51.11], [2.17, 4.33, 48.72], [2.17, 1.2, 48.72], [0.0, 1.23, 46.64], [0.0, 4.3, 46.64], [2.17, 4.3, 44.46], [2.17, 1.23, 44.46], [0.0, 1.23, 42.28], [0.0, 4.3, 42.28], [2.17, 4.3, 40.11], [2.17, 1.23, 40.11], [0.0, 1.23, 37.93], [0.0, 4.3, 37.93], [2.17, 4.26, 35.72], [2.17, 1.23, 35.61], [0.0, 1.0, 33.55], [0.0, 4.31, 33.7], [2.17, 3.29, 31.7], [2.17, 0.24, 31.11]], "largest_force_eV_per_A": 0.017}, "notes_on_the_results": {"warnings": ["Alone, the slab of TaRuSb has states deep in its gap, as a face that isn't fully reconstructed does. Its bare levels, the dipole and the work may therefore be far from a real surface's, and so may the line-up where the crystals hardly bond.", "Spin–orbit coupling may close or invert PbSe's gap, so its edges may be out by a few tenths of an eV.", "The comparison with measurements had no search of the whole zone, and took every spin–orbit shift from r²SCAN, so it doesn't test how the edges of PbSe are found here."], "why_null": "Values of valence_offset_eV, conduction_offset_eV, interface_dipole_eV and alignment that aren't known to be sound are left out."}, "run_times": ["structure search with the learned potential PET-MAD and D3 (55 atoms): 105 s on 16 vCPUs (AMD EPYC).", "r²SCAN+rVV10 potentials and edges of a bulk crystal in our DFT code, 2 runs (2 to 3 atoms): 4 to 5 s each on 16 vCPUs (AMD EPYC).", "HSE06 band edges of a bulk crystal in our DFT code, 2 runs (2 to 3 atoms): 6 to 8 s each on 16 vCPUs (AMD EPYC).", "r²SCAN+rVV10 relaxation of a slab in our DFT code, 3 runs (22 to 55 atoms): 31 to 188 s each on 16 vCPUs (AMD EPYC, Intel Xeon).", "r²SCAN+rVV10 single point of a slab in our DFT code, 3 runs (22 to 55 atoms): 17 to 77 s each on 16 vCPUs (AMD EPYC).", "HSE06 band edges of TaRuSb, at listed points and over the zone, in our DFT code (3 atoms): 25 s on 16 vCPUs (Intel Xeon).", "HSE06 band edges of PbSe, at listed points and over the zone, in our DFT code (2 atoms): 9 s on 16 vCPUs (Intel Xeon).", "HSE06 band edges of PbSe over the zone, without and with spin–orbit coupling, each started from r²SCAN, in our DFT code (2 atoms): 41 s on 16 vCPUs (Intel Xeon)."]}